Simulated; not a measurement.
{"material": "C2/m TaSb₂(10-1) on R3m GeTe(11-20)", "family": "metals on semiconductors and insulators", "design": {"substrate": "GeTe", "film": "TaSb2", "fit": 1}, "method": "One abrupt interface between two stoichiometric slabs in vacuum, at 0 K, with the film strained to the substrate. Indices are on the axes of each space group's standard setting. Each crystal was relaxed beforehand in r²SCAN+rVV10 in VASP. The learned potential PET-MAD ranked its faces and endings, and with D3 chose the arrangement, and but for magnetic metals and some other magnets set the film's thinning and inner displacements and each slab's far face, which DFT holds as they are. r²SCAN+rVV10 in our DFT code (PAW, 480 eV, dipole correction) relaxed up to 6 Å on each side of the interface, and the same atoms of each slab alone, for up to three pairs of endings. The values are those of the pair with the highest work of separation less the cost of its two cuts, which is the potential's less what the bare slabs gain in DFT. Band edges are those of the unstrained bulk crystals in HSE06, plus any spin–orbit shift, lined up by the atoms' potentials in each slab's middle, and followed to the interface along any field there. The spin–orbit shifts of GeTe are HSE06's own, on that build. They're how far the whole zone's edges move, against the mean potential, when the coupling is turned on.", "check_against_measurements": {"summary": "The barriers were compared with published measurements on 249 pairs, whatever face was measured and with a pair's two barriers related by its measured gap, and were 0.45 eV off for electrons and 0.53 for holes (root mean square), with the largest misses on wide gaps. Their differences between two substrates under one metal beat predicting none, though for electrons only narrowly without the gaps of over 5 eV, but those between two metals on one substrate didn't: they were 0.44 eV off against 0.38, though 70% of those measured at 0.2 eV or more had the right sign. The works were compared with those of 62 pairs, mostly from liquid drops on ceramics or glass and then raised by 28% (the median by which the solid metals' calculated surface energies exceed their liquids' measured surface tensions), and were 0.76 J/m² too high on average, most of all on nitrides, SiC and diamond, and their differences were worse than predicting none (1.04 against 0.54 J/m²). The dipole is unchecked. Where two metals' barriers were calculated to differ by 0.65 eV or more, the measured difference was typically a third of that, so a ranking of metals is the calculation's, and may not hold in real contacts. The 25 electron barriers that were calculated at 0.6 eV or less, with 1.5 eV or more for holes, were 0.5 eV too low on average. About a fifth of the library was added after this comparison: most of its magnets, ordered alloys and semimetals, every crystal of over 24 atoms, and those with Pr, Nd or a noble gas. Eleven electron barriers with those metals, seven of them Cr's, were then 0.77 eV off, or 0.43 without Cr on BN, which was 2.2 eV too low. Three more were stopped unfinished.", "properties": {"electron barrier": {"bar": "missed, with an error in a change of substrate of 0.63 eV, against a bar of 0.40 and 1.31 for predicting no change", "least_change_taken_as_resolved": "0.65 eV"}, "hole barrier": {"bar": "missed, with an error in a change of substrate of 0.80 eV, against a bar of 0.40 and 1.71 for predicting no change", "least_change_taken_as_resolved": "0.8 eV"}}, "failed": {"a barrier's change between two metals on one substrate": "an error of 0.44 eV, against a bar of 0.40 and 0.38 for predicting no change", "work of separation": "an error in a change of 1.04 J/m², against a bar of 0.45 and 0.54 for predicting no change"}}, "known_limit": "Against measurements of liquid metals on crystals with a gap, this method's works of separation did worse than predicting no change. They are those of ideal, clean faces, and can be many times the measured ones, above all on diamond, SiC and nitrides. Our DFT code often warns that a k-mesh, which is shifted off Γ, lacks the crystal's symmetry. For 107 bulk crystals with that warning, the HSE06 gaps were within 0.1 eV of VASP's. Its effect on the slabs is untested.", "warnings": ["Nothing tests how far the two crystals would react in time, or whether this interface could be grown. Other faces, endings or oxygen contents can give very different values."], "caution": "Some of these results are doubtful; see the notes after them.", "substrate": {"formula": "GeTe", "space_group": "R3m", "lattice_lengths_A": [4.177, 4.177, 10.751], "face": "(11-20)", "cells_in_the_ending": 1, "outer_planes_before_relaxing": "GeTe, GeTe at 2.1 Å", "on_the_relaxed_bare_face": "each element's outermost atom lies at a depth of 0.0 Å for Te and 0.2 Å for Ge", "hse06_gap_eV": 0.6, "r2scan_rvv10_gap_without_spin_orbit_coupling_eV": 0.55, "spin_orbit_coupling_included": true, "bare_ionisation_energy_eV": 4.66, "bare_electron_affinity_eV": 4.06}, "film": {"formula": "TaSb2", "space_group": "C2/m", "lattice_lengths_A": [10.245, 3.672, 8.328], "face": "(10-1)", "cells_in_the_ending": 1, "outer_planes_before_relaxing": "Sb, Sb at 0.7 Å, Ta at 1.3 Å, Ta at 1.9 Å", "on_the_relaxed_bare_face": "each element's outermost atom lies at a depth of 0.0 Å for Sb and 1.4 Å for Ta", "note": "The lattice lengths are the unstrained crystal's, and the bare levels the strained film's.", "bare_work_function_eV": 4.85}, "fit": "3 cells of TaSb₂(10-1) on 4 of GeTe(11-20), with [111] along [4-40-1], in 103.7 Å² and 142 atoms; the film is strained by +2.9% and −2.4% in the plane and −0.1% along its normal", "values": {"electron_barrier_eV": 0.75, "hole_barrier_eV": -0.14, "work_of_separation_J_per_m2": 0.51, "shortest_distance_across_A": 2.73, "interface_dipole_eV": 0.04}, "standard_errors": {"electron_barrier_eV": 0.2, "hole_barrier_eV": 0.2, "interface_dipole_eV": 0.2}, "definitions": {"electron_barrier_eV": "The substrate's conduction edge less the Fermi level.", "hole_barrier_eV": "The Fermi level less the substrate's valence edge.", "work_of_separation_J_per_m2": "The energy to part the interface into two relaxed slabs, with the film still strained.", "shortest_distance_across_A": "The shortest distance between an atom of the substrate and one of the film.", "interface_dipole_eV": "How far joining raises the film's levels against the substrate's, from where a common vacuum level puts them.", "standard_errors": "Rough allowances for tied endings, a field in a slab, charge in r²SCAN's bands or a semimetal's gap on the k-mesh. They aren't statistical, and leave out the method's own error."}, "search": ["the learned potential PET-MAD, with D3's dispersion, relaxed 32 placings, and has a work of separation of 0.64 J/m² for this one", "GeTe ends, before relaxing and in one cell of its face, in GeTe, GeTe at 2.1 Å", "TaSb₂ ends, before relaxing and in one cell of its face, in Sb, Sb at 0.7 Å, Ta at 1.3 Å, Ta at 1.9 Å"], "other_endings": [], "bonding": "shortest distance across 2.73 Å (Sb–Ge, the film's atom first); contacts within 1.17 times their covalent radii and 0.7 Å of both atoms' shortest: Sb–Ge 3.9 per nm² at 2.73–2.92 Å, Ta–Ge 1.0 per nm² at 2.85 Å, Sb–Te 1.9 per nm² at 2.87 Å", "structure": {"cell_A": [[-8.358, 6.002, 0.0], [-8.92, -6.002, 0.0], [0.0, 0.0, 48.0]], "symbols": "Ge Te Ge Te Ge Te Ge Te Ge Te Ge Te Ge Te Ge Te Ge Te Ge Te Ge Te Ge Te Ge Te Ge Te Ge Te Ge Te Ge Te Ge Te Ge Te Ge Te Ge Te Ge Te Ge Te Ge Te Ge Te Ge Te Ge Te Ge Te Ge Te Ge Te Ge Te Ge Te Ge Te Ge Te Ge Te Ge Te Ge Te Ge Te Ge Te Ge Te Ge Te Ge Te Ge Te Ge Te Sb Sb Ta Ta Sb Sb Sb Sb Ta Ta Sb Sb Sb Sb Ta Ta Sb Sb Sb Sb Ta Ta Sb Sb Sb Sb Ta Ta Sb Sb Sb Sb Ta Ta Sb Sb Sb Sb Ta Ta Sb Sb Sb Sb Ta Ta Sb Sb Sb Sb Ta Ta Sb Sb", "substrate_atoms": 88, "positions_from_the_learned_potential_A": [[-0.3, 0.07, 7.17], [-8.85, 2.76, 6.91], [-10.88, 2.94, 8.79], [-2.52, -0.22, 8.98], [-9.01, -5.92, 11.25], [-8.82, 2.79, 11.17], [-10.68, 2.99, 13.24], [-2.47, -0.21, 13.24], [-8.38, 5.99, 15.32], [-8.81, 2.79, 15.32], [-10.68, 2.99, 17.41], [-2.47, -0.21, 17.41], [-8.38, 5.99, 19.5], [-8.81, 2.79, 19.5], [-10.68, 2.99, 21.59], [-2.47, -0.21, 21.59], [-0.13, -0.01, 23.85], [-8.8, 2.83, 23.66], [-10.68, 3.13, 25.85], [-2.42, -0.11, 25.76], [-9.12, -5.71, 27.83], [-8.79, 2.98, 27.84], [-13.26, 0.07, 7.17], [-4.53, 2.76, 6.91], [-6.56, 2.94, 8.79], [-15.48, -0.22, 8.98], [-13.05, 0.08, 11.25], [-4.5, 2.79, 11.17], [-6.36, 2.99, 13.24], [-15.43, -0.21, 13.24], [-12.98, -0.01, 15.32], [-4.49, 2.79, 15.32], [-6.36, 2.99, 17.41], [-15.43, -0.21, 17.41], [-12.98, -0.01, 19.5], [-4.49, 2.79, 19.5], [-6.36, 2.99, 21.59], [-15.43, -0.21, 21.59], [-13.05, 0.05, 23.67], [-4.49, 2.81, 23.66], [-6.62, 3.05, 25.88], [-15.43, -0.13, 25.9], [-12.81, -0.65, 28.11], [-4.39, 2.72, 27.53], [-8.94, 0.07, 7.17], [-9.13, -3.24, 6.91], [-11.16, -3.07, 8.79], [-11.16, -0.22, 8.98], [-8.73, 0.08, 11.25], [-9.1, -3.21, 11.17], [-10.96, -3.01, 13.24], [-11.11, -0.21, 13.24], [-8.66, -0.01, 15.32], [-9.09, -3.21, 15.32], [-10.96, -3.01, 17.41], [-11.11, -0.21, 17.41], [-8.66, -0.01, 19.5], [-9.09, -3.21, 19.5], [-10.96, -3.01, 21.59], [-11.11, -0.21, 21.59], [-8.63, 0.0, 23.72], [-9.04, -3.19, 23.62], [-10.91, -2.98, 25.68], [-11.21, -0.21, 25.84], [-8.82, 0.29, 27.63], [-9.0, -3.01, 27.69], [-4.62, 0.07, 7.17], [-13.17, 2.76, 6.91], [-6.84, -3.07, 8.79], [-6.84, -0.22, 8.98], [-4.41, 0.08, 11.25], [-4.78, -3.21, 11.17], [-6.64, -3.01, 13.24], [-6.79, -0.21, 13.24], [-4.34, -0.01, 15.32], [-13.13, 2.79, 15.32], [-6.64, -3.01, 17.41], [-6.79, -0.21, 17.41], [-4.34, -0.01, 19.5], [-4.77, -3.21, 19.5], [-6.64, -3.01, 21.59], [-6.79, -0.21, 21.59], [-4.32, 0.05, 23.7], [-4.75, -3.19, 23.61], [-6.77, -2.97, 25.94], [-6.76, -0.12, 25.85], [-4.64, -0.62, 28.71], [-13.16, 2.74, 27.93], [-9.24, 2.19, 41.09], [-3.04, -0.6, 40.58], [-8.8, 4.74, 39.65], [-10.08, 0.23, 39.1], [-4.34, 1.32, 38.82], [-9.59, 2.72, 37.78], [-4.25, -2.01, 37.22], [-9.46, -0.7, 36.48], [-3.8, 0.51, 35.91], [-10.42, 3.93, 35.22], [-10.68, 1.14, 34.71], [-1.62, 0.48, 33.96], [-4.61, 1.71, 33.41], [-9.86, 3.08, 32.36], [-7.14, 2.19, 32.11], [-5.34, -0.3, 31.45], [-2.64, -0.88, 30.51], [-7.89, 0.18, 30.18], [-12.22, 0.19, 41.09], [-6.01, -2.6, 40.58], [-11.77, 2.74, 39.65], [-13.05, -1.77, 39.1], [-7.31, -0.68, 38.82], [-12.56, 0.72, 37.78], [-7.23, -4.01, 37.22], [-12.43, -2.71, 36.48], [-6.77, -1.49, 35.91], [-13.38, 1.94, 35.23], [-13.67, -0.85, 34.74], [-4.57, -1.54, 33.94], [-7.55, -0.33, 33.38], [-12.8, 1.08, 32.41], [-10.05, 0.2, 32.11], [-8.46, -2.34, 31.46], [-5.8, -2.97, 30.69], [-11.04, -1.61, 30.15], [-6.27, 4.19, 41.09], [-8.99, -4.6, 40.58], [-14.74, 0.74, 39.65], [-7.11, 2.23, 39.1], [-10.28, -2.68, 38.82], [-6.62, 4.72, 37.78], [-1.28, -0.01, 37.22], [-6.48, 1.3, 36.48], [-9.75, -3.49, 35.91], [-16.37, -0.08, 35.23], [-7.74, 3.12, 34.71], [-7.56, -3.53, 33.95], [-10.55, -2.28, 33.42], [-15.82, -0.93, 32.42], [-13.05, -1.78, 32.17], [-11.36, -4.25, 31.5], [-8.71, -5.04, 30.6], [-5.01, 2.34, 30.28]], "relaxed_positions_A": [[-0.3, 0.07, 7.17], [-8.85, 2.76, 6.91], [-10.88, 2.94, 8.79], [-2.52, -0.22, 8.98], [-9.01, -5.92, 11.25], [-8.82, 2.79, 11.17], [-10.68, 2.99, 13.24], [-2.47, -0.21, 13.24], [-8.38, 5.99, 15.32], [-8.81, 2.79, 15.32], [-10.68, 2.99, 17.41], [-2.47, -0.21, 17.41], [-8.38, 5.99, 19.5], [-8.81, 2.79, 19.5], [-10.68, 2.99, 21.59], [-2.47, -0.21, 21.59], [-0.09, -0.01, 23.78], [-8.79, 2.82, 23.64], [-10.64, 3.13, 25.78], [-2.45, -0.14, 25.77], [-9.14, -5.77, 27.72], [-8.8, 2.96, 27.81], [-13.26, 0.07, 7.17], [-4.53, 2.76, 6.91], [-6.56, 2.94, 8.79], [-15.48, -0.22, 8.98], [-13.05, 0.08, 11.25], [-4.5, 2.79, 11.17], [-6.36, 2.99, 13.24], [-15.43, -0.21, 13.24], [-12.98, -0.01, 15.32], [-4.49, 2.79, 15.32], [-6.36, 2.99, 17.41], [-15.43, -0.21, 17.41], [-12.98, -0.01, 19.5], [-4.49, 2.79, 19.5], [-6.36, 2.99, 21.59], [-15.43, -0.21, 21.59], [-13.06, 0.05, 23.6], [-4.51, 2.81, 23.65], [-6.64, 3.04, 25.86], [-15.44, -0.14, 25.86], [-12.84, -0.72, 28.08], [-4.37, 2.63, 27.47], [-8.94, 0.07, 7.17], [-9.13, -3.24, 6.91], [-11.16, -3.07, 8.79], [-11.16, -0.22, 8.98], [-8.73, 0.08, 11.25], [-9.1, -3.21, 11.17], [-10.96, -3.01, 13.24], [-11.11, -0.21, 13.24], [-8.66, -0.01, 15.32], [-9.09, -3.21, 15.32], [-10.96, -3.01, 17.41], [-11.11, -0.21, 17.41], [-8.66, -0.01, 19.5], [-9.09, -3.21, 19.5], [-10.96, -3.01, 21.59], [-11.11, -0.21, 21.59], [-8.63, -0.01, 23.69], [-9.0, -3.18, 23.6], [-10.85, -2.95, 25.65], [-11.22, -0.21, 25.83], [-8.83, 0.27, 27.56], [-8.96, -3.02, 27.68], [-4.62, 0.07, 7.17], [-13.17, 2.76, 6.91], [-6.84, -3.07, 8.79], [-6.84, -0.22, 8.98], [-4.41, 0.08, 11.25], [-4.78, -3.21, 11.17], [-6.64, -3.01, 13.24], [-6.79, -0.21, 13.24], [-4.34, -0.01, 15.32], [-13.13, 2.79, 15.32], [-6.64, -3.01, 17.41], [-6.79, -0.21, 17.41], [-4.34, -0.01, 19.5], [-4.77, -3.21, 19.5], [-6.64, -3.01, 21.59], [-6.79, -0.21, 21.59], [-4.32, 0.05, 23.67], [-4.75, -3.2, 23.62], [-6.76, -3.0, 25.92], [-6.77, -0.14, 25.8], [-4.71, -0.61, 28.68], [-13.17, 2.69, 27.98], [-9.23, 2.15, 41.09], [-3.03, -0.63, 40.57], [-8.78, 4.71, 39.65], [-10.07, 0.19, 39.09], [-4.32, 1.28, 38.81], [-9.58, 2.68, 37.78], [-4.24, -2.05, 37.21], [-9.45, -0.74, 36.48], [-3.79, 0.48, 35.91], [-10.41, 3.91, 35.21], [-10.68, 1.13, 34.68], [-1.63, 0.48, 33.96], [-4.65, 1.72, 33.4], [-9.87, 3.09, 32.36], [-7.17, 2.16, 32.07], [-5.35, -0.25, 31.43], [-2.62, -0.79, 30.43], [-7.9, 0.13, 30.16], [-12.2, 0.15, 41.09], [-6.0, -2.64, 40.57], [-11.76, 2.71, 39.65], [-13.04, -1.81, 39.09], [-7.3, -0.72, 38.81], [-12.55, 0.68, 37.78], [-7.21, -4.05, 37.21], [-12.42, -2.74, 36.48], [-6.76, -1.52, 35.91], [-13.37, 1.91, 35.21], [-13.67, -0.86, 34.72], [-4.57, -1.54, 33.94], [-7.54, -0.36, 33.35], [-12.8, 1.08, 32.37], [-10.01, 0.22, 32.08], [-8.5, -2.36, 31.41], [-5.79, -2.92, 30.65], [-11.07, -1.58, 30.15], [-6.26, 4.15, 41.09], [-8.97, -4.64, 40.57], [-14.73, 0.71, 39.65], [-7.09, 2.19, 39.09], [-10.27, -2.72, 38.81], [-6.6, 4.68, 37.78], [-1.27, -0.05, 37.21], [-6.47, 1.26, 36.48], [-9.73, -3.52, 35.91], [-16.37, -0.11, 35.22], [-7.74, 3.11, 34.68], [-7.56, -3.55, 33.94], [-10.55, -2.26, 33.41], [-15.85, -0.93, 32.4], [-13.08, -1.79, 32.14], [-11.4, -4.18, 31.52], [-8.79, -5.07, 30.53], [-5.03, 2.35, 30.24]], "largest_force_eV_per_A": 0.065}, "notes_on_the_results": {"warnings": ["The Fermi level has reached r²SCAN's own valence band, whose carriers hold it back, so the barriers are less sure. The edges are read just behind the relaxed atoms.", "A negative barrier's size isn't reliable, since the edges were corrected after the charge had settled, and the k-mesh misses the band's extremum. It means that there is little or no barrier, and that the other is about the gap.", "TaSb₂ has few states at its Fermi level, which its faces, strain or doping can therefore move, and it's calculated without spin–orbit coupling.", "The comparison with measurements had no search of the whole zone, and took every spin–orbit shift from r²SCAN, so it doesn't test how the edges of GeTe are found here."]}, "run_times": ["structure search with the learned potential PET-MAD and D3 (142 atoms): 179 s on 16 vCPUs (Intel Xeon).", "r²SCAN+rVV10 potentials and edges of a bulk crystal in our DFT code (2 atoms): 11 s on 16 vCPUs (AMD EPYC).", "HSE06 band edges of a bulk crystal in our DFT code (2 atoms): 11 s on 16 vCPUs (AMD EPYC).", "r²SCAN+rVV10 relaxation of a slab in our DFT code, 3 runs (54 to 142 atoms): 109 to 384 s each on 16 vCPUs (AMD EPYC).", "r²SCAN+rVV10 single point of a slab in our DFT code (142 atoms): 383 s on 60 vCPUs (AMD EPYC).", "r²SCAN+rVV10 single point of a slab in our DFT code, 2 runs (54 to 88 atoms): 115 to 200 s each on 16 vCPUs (AMD EPYC).", "HSE06 band edges of GeTe, at listed points and over the zone, in our DFT code (2 atoms): 11 s on 16 vCPUs (AMD EPYC).", "HSE06 band edges of GeTe over the zone, without and with spin–orbit coupling, each started from r²SCAN, in our DFT code (2 atoms): 110 s on 16 vCPUs (Intel Xeon)."]}